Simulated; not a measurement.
{"reaction": "ZrCl4 + Al(N(CH3)2)3 → Zr(N(CH3)2)Cl3 + Al(N(CH3)2)2Cl", "what": "Exchange of ligands in the gas: Cl on Zr changes places with N(CH3)2 on the Al of Al(N(CH3)2)3.", "about": "One reaction of two uncharged molecules in the gas. The first is a precursor for atomic layer or chemical vapour deposition, a fragment of one or the product of its earlier exchanges, and the other a co-reactant, etchant, by-product or radical that it may meet. Such reactions run where doses overlap, and are only analogues of those on a surface. The reaction was listed by rule, so the same pair may react faster in another way, and its molecules may never have been made. Each is taken as a monomer, though some, such as BH3 and many of Al's, dimerise. Formulas show which atoms are joined, and no multiple bonds.", "method": {"program": "PySCF 2.15.1, in Gaussian basis sets with density fitting. Elements beyond Kr have scalar-relativistic core potentials, and lighter ones no relativity.", "search": "The learned potential OrbMol-v2 searched each molecule's shapes, conformers and spins. It sought the path from random guesses with the bonds half made, and by drawing the free molecules together, and followed each saddle down on both sides. Isomers of one complex are taken to interconvert freely.", "structures": "The lowest few forms of each molecule and the lowest path's saddles were relaxed in ωB97X-D3(BJ), in def2-TZVP with def2-SVP on C and H. So were that path's intermediates, and the reactants' complex and the deepest one where the potential binds them by over 34 kJ/mol, in one whole spin. That functional also gave the harmonic vibrations (by finite differences), the dipoles, the Mayer bond orders and the Hirshfeld charges, whose free atoms are spherical, spin-restricted Hartree–Fock ones.", "energies": "Single points on those structures in def2-TZVPD, with no counterpoise correction. ωB97M-V is the main method, and each molecule has the spin that is lowest in it. Open shells are unrestricted, and so is a singlet saddle, pair's complex or molecule with a partly filled d shell, where ωB97X-D3(BJ) finds that lower. Those states were tested for stability only in that functional, from which the others start. The d⁰ molecules of Cr, Ru and Os were tested too, unless a doubt says otherwise, but are taken as open shells only where all four functionals prefer that by 8 kJ/mol or more, since exact exchange favours it. Other singlet molecules are restricted and untested. r²SCAN has no exact exchange, and usually puts barriers too low. Spin–orbit coupling is left out, but for the levels of free O, OH and halogen atoms, which are from separate first-order PBE0 runs in our DFT code.", "thermal_terms": "Ideal gases at 1 bar, of rigid rotors with unscaled harmonic vibrations, each in one conformer. The entropy of modes under about 100 cm⁻¹ is damped by Grimme's formula. All the methods share these terms.", "rates": "Transition-state theory from the free reactants over each saddle, with Eckart's tunnelling. That is in series with their meeting, as hard spheres 5 Å across, and with the products' parting, by detailed balance with such a meeting (or for a single product, with its falling apart at kT/h). They're forward rates, in the limit of high pressure, with any complex in a steady state. An error of 10 kJ/mol changes one eightfold at 300 °C. The shared entropies' error can be tenfold too, and isn't in the spread."}, "known_errors": ["Against measurements on small molecules, ωB97M-V missed three of our five marks. Its reaction enthalpies are off by 7 kJ/mol on average (8%) in 27 cases with no transition metal, which passed, and by 20 (24%) in 14 with one, which missed. Its 16 rates of abstraction are off threefold on average, which passed. Its 12 other rates are off twentyfold, and their changes between like cases by 106%, which missed. The worst are its only two of transition metals: Ti(NMe2)4 with NH3 is ten million times too slow, for no known reason, and Fe(CO)4 with H2, which changes spin, 20,000 times too fast. Its 20 activation energies are off by 7 kJ/mol (42%), which missed. In that order CCSD(T), which lacks that Ti case, is off by 6%, 16%, elevenfold, eightfold and 21%. Four more cases have no calculated rate. Nearly all the rates are of silanes and germanes, and none is of Mo, W, Ru, Rh or Ir, nor of an exchange between centres, a silylation, an addition to an oxo or a transfer of O.", "In 47 random cases with a rate, most of them small, a separate search from other random starts gave one over ten times higher in 1 (2%), by 300,000 times, and over ten times lower in 2.", "DFT refines only the potential's lowest saddle for a stage, unless that fails. "], "molecules": {"ZrCl4": {"spin": "singlet", "reacting_bonds": ["Zr–Cl 2.31 Å, order 1.12"], "charges_e": ["Zr +0.63"], "dipole_D": 0.01, "symmetry_number": 12}, "Al(N(CH3)2)3": {"spin": "singlet", "reacting_bonds": ["Al–N 1.78 Å, order 1.11"], "charges_e": ["Al +0.58"], "dipole_D": 0.0, "symmetry_number": 6}, "Zr(N(CH3)2)Cl3": {"spin": "singlet", "reacting_bonds": ["Zr–N 1.97 Å, order 1.11"], "charges_e": ["Zr +0.63"], "dipole_D": 3.83, "symmetry_number": 1}, "Al(N(CH3)2)2Cl": {"spin": "singlet", "reacting_bonds": ["Al–Cl 2.10 Å, order 1.13"], "charges_e": ["Al +0.57"], "dipole_D": 2.26, "symmetry_number": 2}}, "reaction_enthalpy_at_298_K_kJ_mol": {"ωB97M-V": -23.8, "PW6B95-D3(BJ)": -22.8, "PBE0-D3(BJ)": -25.8, "r²SCAN-D4": -22.8, "range": "3.0 kJ/mol, 13% of their mean size", "signs": "agree"}, "of_which_zero_point_kJ_mol": 0.2, "reaction_entropy_at_298_K_J_mol_K": 35.7, "ωB97M-V_reaction_free_energy_at_1_bar_kJ_mol": {"100 °C": -36.9, "200 °C": -40.2, "300 °C": -43.4, "400 °C": -46.6}, "paths": [{"whole_spin": "singlet", "tries": 97, "path": "The lowest found. A lower one may exist.", "stages": [{"no_barrier": "On the potential the free reactants can fall together into an intermediate with both the old and the new bonds with no barrier. ωB97X-D3(BJ) single points at 21 places on that approach, from +4 to -183 kJ/mol over those molecules in their lowest spins, show none over 4 kJ/mol, though one between two of them wouldn't show, and that functional and basis tend to bind more than ωB97M-V does."}, {"no_barrier": "On the potential the free products can fall together into an intermediate with both the old and the new bonds with no barrier. ωB97X-D3(BJ) single points at 24 places on that approach, from +4 to -228 kJ/mol over those molecules in their lowest spins, show none over 4 kJ/mol, though one between two of them wouldn't show, and that functional and basis tend to bind more than ωB97M-V does."}], "lowest_complexes_found": [{"what": "an intermediate with both the old and the new bonds", "enthalpy_over_the_free_reactants_at_298_K_kJ_mol": {"ωB97M-V": -195.8, "PW6B95-D3(BJ)": -195.2, "PBE0-D3(BJ)": -187.1, "r²SCAN-D4": -172.2, "range": "23.6 kJ/mol, 13% of their mean size", "signs": "agree"}, "entropy_at_298_K_J_mol_K": -186.1, "parting": ["Zr–Cl 2.70 Å, order 0.43", "Al–N 1.89 Å, order 0.69"], "forming": ["Zr–N 2.37 Å, order 0.47", "Al–Cl 2.25 Å, order 0.81"], "other_bonds_between_the_two": ["Zr–N 2.38 Å, order 0.47"], "charge_on_the_first_reactants_atoms_e": -0.17}, {"what": "the products' complex", "enthalpy_over_the_free_reactants_at_298_K_kJ_mol": {"ωB97M-V": -197.5, "PW6B95-D3(BJ)": -194.5, "PBE0-D3(BJ)": -194.1, "r²SCAN-D4": -182.6, "range": "14.9 kJ/mol, 8% of their mean size", "signs": "agree"}, "entropy_at_298_K_J_mol_K": -197.1, "parting": ["Zr–Cl 3.97 Å, order 0.00", "Al–N 1.93 Å, order 0.61"], "forming": ["Zr–N 2.25 Å, order 0.60", "Al–Cl 2.13 Å, order 1.16"], "other_bonds_between_the_two": ["Zr–N 2.25 Å, order 0.60"], "charge_on_the_first_reactants_atoms_e": -0.2}]}], "rates": {"no_saddle": "The methods enter only by the reaction's free energy, so their agreement says nothing of the rate's error.", "°C": [100, 200, 300, 400], "log10_rate_constant_cm3_per_molecule_and_s": {"hard spheres": [-9.6, -9.6, -9.6, -9.5]}, "ωB97M-V_log10_chance_per_collision": [0.0, 0.0, 0.0, 0.0], "ωB97M-V_limited_at_300_°C_by": "the reactants' meeting, so this is only a ceiling, and the need to line up can make the real rate far lower"}, "doubts": ["Some of these results are doubtful; see the notes after them."], "notes_on_the_results": {"doubts": ["At 100 °C and 1 bar a complex's free energy in ωB97M-V is 89 kJ/mol under both the free reactants' and the products'. So once collisions have cooled it the pair can be held there, and the products may come far more slowly than this rate, which counts only free reactants."]}, "run_times": ["search over shapes, conformers and spins, with the learned potential OrbMol-v2, 3 runs (5 to 20 atoms): 13 to 57 s each on 4 vCPUs (AMD EPYC, Intel Xeon).", "ωB97X-D3(BJ) relaxations and vibrations, and single points in four functionals, in PySCF, 3 runs (5 to 20 atoms): 164 to 1,005 s each on 8 vCPUs (AMD EPYC, Intel Xeon).", "search over shapes, conformers and spins, with the learned potential OrbMol-v2 (28 atoms): 123 s on 16 vCPUs (AMD EPYC).", "ωB97X-D3(BJ) relaxations and vibrations, and single points in four functionals, in PySCF (28 atoms): 1,302 s on 16 vCPUs (AMD EPYC).", "search for a reaction's path, with the learned potential OrbMol-v2 (33 atoms): 2,158 s on 16 vCPUs (AMD EPYC).", "ωB97X-D3(BJ) single points along a path, in PySCF, 2 runs (33 atoms): 1,368 to 1,690 s each on 32 vCPUs (AMD EPYC).", "ωB97X-D3(BJ) relaxation of a complex, its vibrations, and single points in four functionals, in PySCF, 2 runs (33 atoms): 4,254 to 5,688 s each on 32 vCPUs (AMD EPYC)."]}